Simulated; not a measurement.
{"property": "nucleation of a metal on a surface: a small cluster, flat against heaped", "metal": "Rh", "atoms": 3, "substrate": "bare RuAl(110)", "series": ["Rh clusters on bare RuAl(110), by the number of atoms", "Clusters of 3 atoms on bare RuAl(110), by the metal", "Clusters of 3 Rh atoms, by the substrate"], "slab": "The slab was cut from the bulk crystal, with 4 atomic layers. The lowest 2 are held at the bulk's places. Its cell has 64 atoms. In r²SCAN+rVV10 this slab is slightly lower with weak magnetic moments, which may be an artefact of the functional.", "method": "Plane-wave PAW DFT, with a dipole correction, a 3×3 k-mesh and 0.15 eV of Gaussian smearing, from which the energies are extrapolated to none. PBEsol (cutoff 420 eV) chose the structures. r²SCAN+rVV10 (450 eV) and RPBE (420 eV) relaxed those again wherever they give a value, with no wider search. All are on r²SCAN+rVV10's lattice. In the DFT code each final energy had a search for lower electronic states with collinear spins, which doesn't try every magnetic order. There is no spin–orbit, zero-point or thermal term, and no vibrations were calculated. The free atom is in each method's lowest state, which needn't be the real atom's.", "search": "The learned potentials PET-MAD-S v1.6.0 and PET-OMat-S v1.0.0 (with D3) and a third one relaxed 370 random, grown and altered starts, and any that split or came within 4.3 Å of its periodic image was dropped. PBEsol at 420 eV on a 2×2 k-mesh shifted off Γ began to relax 16 of their low structures, and went on with 7, of which 3 had the full settings. A potential also chose some of the relaxations' steps, but every structure here ends on DFT's own forces (at most 0.06 eV/Å, or 0.08 in the other relaxed methods). In r²SCAN+rVV10 the lone adatom is a lower one, at another site or spin than the one that is printed, from a separate search for its diffusion in the same cell. The clusters had no such search, so that is left out of the agreement on the binding's sign.", "definitions": "A cluster is heaped if an atom sits on top of others, or stands over 1.2 Å above one and clearly further from the slab, so an upright one counts. Any other is called flat, and can be tilted, puckered or even three-dimensional. Either may be a saddle. One under which a bond of the slab has parted counts apart, as reacted. Reactions, alloying and defects weren't searched for. But for their difference, the energies are of the lower of flat and heaped, and a positive binding is a gain.", "known_errors": "This method missed our own marks against measurements. In r²SCAN+rVV10, dimers' binding on metals had a median error of 47% (0.09 eV; always guessing the measured median gives 34%), too strong in 6 of 14, with the right sign in 10 of 11 changes over 0.1 eV. Lone atoms' binding, nearly all on metals, had a median error of 26% (0.53 eV; always guessing the measured median gives 15%), too strong in 21 of 26, with the right sign in 48 of 62 changes over 0.1 eV. Whether the flat cluster of six is the lower gave the observed wetting in 50 of 59 pairs, and wrongly said 'wets' in 9 and 'does not wet' in 0, while guessing that metals alone are wetted gets 50. No nitride, silica or passivated face was among these. A search of twice the effort from another seed, on 25 random pairs of this sort, ended over 0.1 eV lower for 8 of 129 structures and as much higher for 1 (by at most 1.2 eV, or 11% of that one's binding against free atoms). It found 6 forms that the first hadn't, and missed 3. With a denser mesh (and a metal one layer thicker) or a wider sheet, the binding per atom of 12 clusters of four against free atoms moved by at most 0.09 eV (2%). Heaped less flat moved by at most 0.11 eV (10% of its mean size), but for one case whose new search missed the lowest heap, by 2.0 eV.", "doubts": ["Some of these results are doubtful; see the notes after them."], "energies_eV": {"heaped less flat, for the whole cluster (positive if flat is lower)": {"PBEsol": 2.48, "r²SCAN+rVV10": 2.37, "RPBE": 2.04}, "binding per atom, against lone adatoms": {"PBEsol": 0.36, "r²SCAN+rVV10": 0.25, "RPBE": 0.28}, "binding of the last atom, against a lone adatom": {"PBEsol": 0.73, "r²SCAN+rVV10": 0.58, "RPBE": 0.56}, "energy per atom over the bulk metal": {"PBEsol": 0.6, "r²SCAN+rVV10": 0.58, "RPBE": 0.37}, "binding per atom, against free atoms": {"PBEsol": 6.07, "r²SCAN+rVV10": 5.2, "RPBE": 4.61}}, "agreement_on_the_sign": {"heaped less flat, for the whole cluster (positive if flat is lower)": "all 3 methods agree", "binding per atom, against lone adatoms": "all 2 methods agree"}, "changes_of_form": ["Of the heaped structures that PBEsol followed, 3 became flat. So the one that is given may be barely stable, or a saddle."], "structures_in_PBEsol": {"surface_cell_ang": [[11.91, 0.0], [-5.95, 8.42]], "flat": {"shape": "a line", "raised_atoms": 0, "distances_between_neighbours_ang": [2.59, 2.59], "each_atom's_nearest_in_the_slab_ang": ["Ru 2.41, Ru 2.53, Al 2.57, Al 2.57", "Al 2.40, Al 2.40, Ru 2.63, Ru 2.63", "Ru 2.41, Ru 2.53, Al 2.58, Al 2.58"], "heights_over_the_clean_slab's_highest_atom_but_H_ang": [1.73, 1.72, 1.74], "largest_move_of_a_slab_atom_but_H_ang": 0.31, "bader_charge_e": -2.13, "atoms'_Hirshfeld_moments_muB": [0.0, 0.0, 0.0], "moment_of_the_cell_muB": 0.0, "work_function_eV": 4.51, "binding_within_the_cluster_lifted_off_and_frozen_eV": 5.25, "binding_of_that_frozen_cluster_to_the_slab_eV": 12.97, "distance_to_its_periodic_image_ang": 5.2, "atoms_from_its_middle_ang": ["Rh 1.62 -2.02 0.00", "Rh 0.00 0.00 -0.01", "Rh -1.62 2.02 0.01"], "nearest_slab_atoms_ang": ["Al 1.71 -0.08 -1.70", "Al -1.71 0.09 -1.70", "Ru 3.28 -2.17 -1.75", "Ru -3.27 2.17 -1.75", "Ru 0.24 1.99 -1.71", "Ru -0.24 -1.99 -1.71", "Al 1.36 -4.01 -1.60", "Al -1.36 4.01 -1.60"]}, "heaped": {"shape": "planar", "raised_atoms": 1, "distances_between_neighbours_ang": [2.37, 2.37, 2.63], "each_atom's_nearest_in_the_slab_ang": ["Al 2.39, Ru 2.46, Ru 2.46", "Al 3.96", "Al 2.39, Ru 2.46, Ru 2.46"], "heights_over_the_clean_slab's_highest_atom_but_H_ang": [1.78, 3.75, 1.78], "largest_move_of_a_slab_atom_but_H_ang": 0.21, "bader_charge_e": -0.92, "atoms'_Hirshfeld_moments_muB": [0.1, 0.7, 0.1], "moment_of_the_cell_muB": 1.0, "work_function_eV": 4.52, "binding_within_the_cluster_lifted_off_and_frozen_eV": 7.66, "binding_of_that_frozen_cluster_to_the_slab_eV": 8.08, "distance_to_its_periodic_image_ang": 8.3, "atoms_from_its_middle_ang": ["Rh 0.00 -1.32 -0.66", "Rh 0.00 0.00 1.31", "Rh 0.00 1.32 -0.66"], "nearest_slab_atoms_ang": ["Al 0.00 0.00 -2.65", "Ru -1.52 2.14 -2.41", "Ru -1.51 -2.14 -2.41", "Ru 1.52 -2.14 -2.41", "Ru 1.52 2.14 -2.41", "Al 0.00 -4.24 -2.38", "Al 0.00 4.24 -2.38"]}}, "lone_adatom": {"binding_against_the_free_atom_eV": {"PBEsol": 5.72, "r²SCAN+rVV10": 4.95, "RPBE": 4.33}, "in_PBEsol": {"each_atom's_nearest_in_the_slab_ang": ["Ru 2.39, Ru 2.39, Al 2.62, Al 2.62"], "heights_over_the_clean_slab's_highest_atom_but_H_ang": [1.69], "largest_move_of_a_slab_atom_but_H_ang": 0.16, "bader_charge_e": -0.72, "atoms'_Hirshfeld_moments_muB": [0.0], "moment_of_the_cell_muB": 0.0, "work_function_eV": 4.55}}, "free_atom's_unpaired_electrons": {"PBEsol": 3.0, "r²SCAN+rVV10": 3.0, "RPBE": 3.0}, "bulk_metal_cohesive_energy_eV": {"PBEsol": 6.68, "r²SCAN+rVV10": 5.79, "RPBE": 4.99}, "clean_slab_in_PBEsol": {"work_function_eV": 4.78}, "other_runs": "Those of the lone adatom, the clean slab and the other references are in this pair's record of two atoms, and each smaller cluster's in its own.", "notes_on_the_results": {"doubts": ["The program questioned the state or energy of the heaped cluster of 2 in r²SCAN+rVV10 (lower_energy_magnetic_state, unconfirmed_state) and the clean slab in r²SCAN+rVV10 (lower_energy_magnetic_state).", "The clean slab is magnetic in r²SCAN+rVV10, which may be an artefact, and the energies there include whatever of that magnetism the metal quenches."]}, "run_times": ["relaxations with a learned potential, and not DFT, 4 runs (67 atoms): 1 to 12 s each on one shared H100.", "search for a cluster's structures on the learned potential PET-MAD-S v1.6.0 (67 atoms): 234 s on 8 vCPUs (AMD EPYC).", "search for a cluster's structures on the learned potential PET-OMat-S v1.0.0 (67 atoms): 144 s on 8 vCPUs (Intel Xeon).", "PBEsol points of a first look at a cluster, in the DFT code, 8 runs (67 atoms): 74 to 123 s each on 8 vCPUs (AMD EPYC, Intel Xeon).", "PBEsol points of a first look at a cluster (first steps chosen on PET-MAD-S v1.6.0, corrected to them), in the DFT code, 5 runs (67 atoms): 77 to 203 s each on 8 vCPUs (AMD EPYC, Intel Xeon).", "PBEsol points of a first look at a cluster (first steps chosen on PET-OMat-S v1.0.0, corrected to them), in the DFT code, 3 runs (67 atoms): 95 to 102 s each on 8 vCPUs (AMD EPYC).", "PBEsol points that relax a cluster (first steps chosen on PET-OMat-S v1.0.0, corrected to them), in the DFT code, 3 runs (67 atoms): 179 to 253 s each on 8 vCPUs (AMD EPYC, Intel Xeon).", "PBEsol points that relax a cluster, with the search for lower states (first steps chosen on PET-MAD-S v1.6.0, corrected to them), in the DFT code (67 atoms): 309 s on 16 vCPUs (AMD EPYC).", "PBEsol points that relax a cluster, with the search for lower states, in the DFT code, 2 runs (67 atoms): 139 to 199 s each on 16 vCPUs (AMD EPYC, Intel Xeon).", "r²SCAN+rVV10 points that relax a cluster, with the search for lower states, in the DFT code, 2 runs (67 atoms): 437 to 3,311 s each on 16 vCPUs (AMD EPYC, Intel Xeon).", "RPBE points that relax a cluster, with the search for lower states, in the DFT code, 2 runs (67 atoms): 171 to 205 s each on 16 vCPUs (AMD EPYC).", "PBEsol single points of a cluster lifted off its slab, with the search for lower states, in the DFT code, 2 runs (3 atoms): 75 to 106 s each on 8 vCPUs (Intel Xeon)."]}